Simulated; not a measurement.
{"film": "amorphous InGaZnO₄ (cooled at 3 K/ps)", "defect": "one H in an oxygen vacancy", "series": "Single H atoms in oxygen vacancies in amorphous InGaZnO₄ (cooled at 3 K/ps), from site to site", "method": "Plane-wave PAW DFT in our DFT code, at the one k-point (¼, ¼, ¼) and at the film's own fixed lattice. r²SCAN found the structures, with the middle of a smooth cutoff at 330 eV in the searches and then at 540 eV. HSE06, DD-PBE0 and HISS are single points at those structures, at 510 eV. DD-PBE0 has 1/ε∞ = 0.275 of exact exchange, by the film's calculated ε∞, and HISS is a double range-separated hybrid. An even number of electrons was relaxed without spin, and then tested for a lower magnetic state in r²SCAN, but in the hybrids only at saddles with a narrow gap. \"HSE06, relaxed\" is no single point, but has each structure converged again in HSE06. At each charge DFT relaxed starting structures about the site, and for a full shell that stayed there a learned potential proposed more. The lowest form at the site was taken, which needn't be the lowest in the cell. Where hops were searched, it then settled, step by step, into any lower minimum that it reaches with its electrons kept, either over less than 0.2 eV or, if that minimum is no hop away, by a way no higher than its lowest hop. Values are for the settled form unless they say otherwise. Only forms with the H on metal were searched, and a hydroxyl beside trapped electrons may lie lower. Further electrons count as the defect's if a metal within 4.2 Å of the H has a good share of them, so their trap may be a new bond beside it. Some starts at −1 moved metals or an O by 1 to 3 Å to make room for one, and how fast such a form arises is unknown. The learned potential followed up only the first round of those starts, and only where that gave a new or lower form. A hop moves an O or H by over 1.5 Å to another site, or changes what an H is bonded to. It keeps any trapped electrons at every minimum and saddle on its way, and in r²SCAN has a barrier back of at least 0.15 eV. Its barrier is r²SCAN's highest saddle over the start, with no zero-point energy or correction for images. Where it has several, those within 0.1 eV of that one were tested too, and some lower ones, as where its prefactor is large. Its rate adds the waiting time over any of them that lengthens the wait by a quarter or more in some method. An untested one may still be the slowest. A rate is along that one way, and counts no time in any minimum but the start. A hop's end may fall further. A single hop may be undone, so these aren't the activation energies of diffusion. Climbing-image nudged elastic bands (NEBs) ran towards the likeliest neighbouring minima. A saddle was sought at each hump, and any that converged was relaxed down both sides, until saddles, or NEBs with no hump, joined the two ends, or a few rounds had run. The lowest hops found are given, with each sort of end in turn. Rates are from harmonic transition-state theory with quantum modes and no thermal expansion, times Skodje and Truhlar's tunnelling factor for a parabolic barrier. A prefactor is one saddle's rate divided by exp(−barrier/kT), so it includes the zero-point energy, which the barrier leaves out. Every method's rate has r²SCAN's prefactor, in which any other mode within 15 cm⁻¹ of zero counts as 15. The modes are the whole cell's, at the lower cutoff. Structures and charges are r²SCAN's. In, Ga and Zn count as bonded to O within 2.65, 2.35 and 2.5 Å, and to H within 2.45, 2.2 and 2.25. A bond to O is broken or made if it passes that by 0.15 Å on both sides. Coordinates are in Å from the O, the vacant site, the H or the middle of two H.", "film's_making": "The film is modelled by 8 cubic, periodic and stoichiometric cells of 168 atoms, with no surface and no hydrogen of their own. A learned potential cooled each from a melt, at 3 K/ps from 1,900 to 700 K, at no pressure. r²SCAN relaxed the cells to zero pressure, though a cube keeps a shear stress of about 1 GPa, and aged them: it put a vacancy (neutral, and +2) or a proton at each O, or a hydride beside each metal atom, relaxed, undid that and relaxed again, and kept any form that was over 0.04 eV lower with no O–O or metal–metal bond. A wider search can still find lower ones. A sputtered or ALD film isn't made so, and its structure may differ.", "known_errors": "At 34 sites r²SCAN's search was repeated with twice the effort and another seed. Of their 50 lowest barriers, 37 stayed within 0.05 eV. The rest moved by a median of 24%, and three several-fold, mostly as the defect began in another form. At the full cutoff and with opposite finite differences, 12 hops' r²SCAN prefactors moved by 0.08 of a decade (root mean square; 20%), but the harmonic approximation itself wasn't tested. Converged again in cells eight times as large, in r²SCAN at the lower cutoff, 61 barriers moved by 0.10 eV (root mean square; 12% of their mean), and most where the defect rearranges the film widely. Nine more had saddles whose filled level lay over r²SCAN's conduction edge or within 0.3 eV of it, and at least four of those ionised. Even with their electrons kept at the defect, the nine fell by 25% on average (17% in HSE06 at those structures), and two by over 75%. At the same structures, 31 r²SCAN barriers differed in VASP by 0.05 eV (root mean square; 6%). Against the RPA at the same structures, 36 barriers of defects with H were on average 12% lower in r²SCAN, and 7 to 8% in HSE06 and DD-PBE0, while HISS's scattered by 12%. For 24 of bare vacancies, the root mean square difference was 5% in HSE06 and DD-PBE0, 10% in r²SCAN and 14% in HISS.", "lab_check": "We found no measured barrier or rate that is known to be this defect's, so these values are unchecked. Models of films' anneals and transistors' drift that were built on like calculations have missed their tests against measurements.", "cell": {"atoms": "In24 Ga24 Zn24 O96", "side_Å": 12.9, "film's_density_g/cm³": 5.88}, "site": "cell 6, site 88 (In2Zn2), an O that was chosen at random, apart from its cell's others", "charges": [{"charge": "+1", "start": {"vacant_O_site_in_the_perfect_film": {"its_metals_(and_how_many_O_each_has)": "Zn at 2.02 Å (4 O), In at 2.07 Å (6 O), Zn at 2.10 Å (5 O), In at 2.12 Å (5 O)", "Bader_charge_e": -1.27, "electron's_potential_energy_over_the_mean_at_O_eV": 0.22}, "hydrogen_is": "H on metal", "hydrogen": [{"nearest_O_Å": 2.64, "its_metals": "Zn at 1.87 Å (3 O), In at 1.94 Å (5 O)", "Bader_charge_e": -0.48}]}, "search": "36 relaxations at neighbouring places, 34 NEBs and 35 saddles", "hops": [{"hop": "from H on metal to a hydroxyl", "saddles_on_the_way": 1, "H_moves_Å": [2.21], "film's_change": {"furthest_move": "O by 0.93 Å", "move_over_0.5_Å": "4 O, 1 In and 1 Ga", "bonds_broken": "5 In–O, 1 Ga–O and 1 Zn–O", "bonds_made": "1 In–O and 2 Zn–O"}, "saddle": {"its_unstable_mode_moves_most": "H", "hydrogen": [{"nearest_O_Å": 1.412, "next_O_Å": 2.6, "between_those_O_Å": 3.32, "nearest_O's_metals": "Ga at 1.93 Å (5 O), Zn at 2.14 Å (4 O), In at 2.23 Å (5 O)", "its_metals": "In at 1.96 Å (4 O)", "Bader_charge_e": 0.08}], "atoms_within_3.5_Å_of_the_moving_H_xyz": "H 0.00 0.00 0.00; O -0.96 -1.04 0.00; In 1.55 1.18 -0.24; Zn -1.00 -0.47 2.07; O -0.54 1.59 -1.99; In 0.40 -2.77 -0.32; O 2.11 -1.90 0.61; O 0.62 -1.88 -2.19; Ga -1.90 2.20 -0.83; Zn 2.26 -0.66 2.10; In -1.65 -0.20 -2.77; Ga -2.77 -1.66 -0.23; O 0.58 -0.97 3.08; O -1.99 2.52 0.97; O -2.98 0.79 -1.34", "imaginary_wavenumber_cm⁻¹": 1186}, "end": {"hydrogen_is": "a hydroxyl", "hydrogen": [{"nearest_O_Å": 0.975, "next_O_Å": 2.11, "between_those_O_Å": 3.03, "nearest_O's_metals": "Ga at 1.95 Å (5 O), In at 2.27 Å (5 O), Zn at 2.32 Å (4 O)", "Bader_charge_e": 0.59}], "trapped_electrons": {"of_the_highest_filled_level": "In with 4 O has 18% (and gains 0.64 e), In with 3 O has 15% (and gains 0.53 e)", "closest_of_those_metals": "In–In at 2.86 Å, against 3.22 in the perfect film"}}, "end_over_the_start_eV": {"r²SCAN": -0.24, "HSE06": -0.38, "DD-PBE0": -0.38, "HISS": -0.37, "HSE06, relaxed": -0.37}, "barrier_eV": {"r²SCAN": 1.03, "HSE06": 1.1, "DD-PBE0": 1.15, "HISS": 1.34, "HSE06, relaxed": 1.12}, "barrier's_range_across_methods": {"eV": 0.3, "percent_of_their_mean": 26}, "zero-point_change_eV": -0.1, "rates": {"100 °C": {"prefactor_THz": 4700.0, "log10_of_the_rate_per_second": {"r²SCAN": 1.7, "HSE06": 0.8, "DD-PBE0": 0.2, "HISS": -2.4, "HSE06, relaxed": 0.5}, "range_in_decades": 4.1, "H's_rate_over_D's": 3.1}, "250 °C": {"prefactor_THz": 1700.0, "log10_of_the_rate_per_second": {"r²SCAN": 5.3, "HSE06": 4.6, "DD-PBE0": 4.2, "HISS": 2.4, "HSE06, relaxed": 4.4}, "range_in_decades": 2.9, "H's_rate_over_D's": 2.0}, "400 °C": {"prefactor_THz": 1200.0, "log10_of_the_rate_per_second": {"r²SCAN": 7.3, "HSE06": 6.8, "DD-PBE0": 6.5, "HISS": 5.1, "HSE06, relaxed": 6.6}, "range_in_decades": 2.3, "H's_rate_over_D's": 1.7}}, "notes": ["Its prefactor is unusually large, as the modes are much softer at the saddle. The harmonic rate may be too high."]}, {"hop": "from H on metal to a hydroxyl", "saddles_on_the_way": 1, "H_moves_Å": [2.08], "film's_change": {"furthest_move": "O by 0.95 Å", "move_over_0.5_Å": "1 O, 2 In and 1 Zn", "bonds_broken": "4 In–O", "bonds_made": "1 In–O, 1 Ga–O and 1 Zn–O"}, "saddle": {"its_unstable_mode_moves_most": "H", "hydrogen": [{"nearest_O_Å": 1.539, "its_metals": "In at 1.77 Å (4 O)", "Bader_charge_e": 0.0}], "atoms_within_3.5_Å_of_the_moving_H_xyz": "H 0.00 0.00 0.00; O -0.74 0.54 -1.24; In 1.68 0.16 0.53; Ga -2.12 1.18 -0.13; O -1.32 -2.22 0.08; O 1.85 1.81 -1.07; Ga 0.72 1.22 -2.46; In -1.82 -1.39 -1.94; O -2.11 1.43 1.68; O 1.46 2.38 1.60; In -0.36 1.88 2.65; O 3.13 -0.62 -0.90; O 1.20 -0.44 -3.07; O -3.24 -0.14 -0.77; O 0.67 -3.04 -1.59", "imaginary_wavenumber_cm⁻¹": 919}, "end": {"hydrogen_is": "a hydroxyl", "hydrogen": [{"nearest_O_Å": 0.993, "next_O_Å": 1.76, "between_those_O_Å": 2.73, "nearest_O's_metals": "Ga at 1.91 Å (4 O), In at 2.33 Å (5 O)", "Bader_charge_e": 0.6}], "trapped_electrons": {"of_the_highest_filled_level": "In with 3 O has 23% (and gains 0.70 e), In with 5 O has 12% (and gains 0.39 e)", "closest_of_those_metals": "In–In at 2.90 Å, against 3.22 in the perfect film"}}, "end_over_the_start_eV": {"r²SCAN": -0.24, "HSE06": -0.44, "DD-PBE0": -0.44, "HISS": -0.49, "HSE06, relaxed": -0.42}, "barrier_eV": {"r²SCAN": 1.18, "HSE06": 1.22, "DD-PBE0": 1.25, "HISS": 1.32, "HSE06, relaxed": 1.25}, "barrier's_range_across_methods": {"eV": 0.14, "percent_of_their_mean": 12}, "zero-point_change_eV": -0.03, "rates": {"100 °C": {"prefactor_THz": 85.0, "log10_of_the_rate_per_second": {"r²SCAN": -2.0, "HSE06": -2.5, "DD-PBE0": -2.9, "HISS": -4.0, "HSE06, relaxed": -3.0}, "range_in_decades": 2.0, "H's_rate_over_D's": 1.9}, "250 °C": {"prefactor_THz": 63.0, "log10_of_the_rate_per_second": {"r²SCAN": 2.4, "HSE06": 2.1, "DD-PBE0": 1.8, "HISS": 1.0, "HSE06, relaxed": 1.8}, "range_in_decades": 1.4, "H's_rate_over_D's": 1.6}, "400 °C": {"prefactor_THz": 57.0, "log10_of_the_rate_per_second": {"r²SCAN": 4.9, "HSE06": 4.6, "DD-PBE0": 4.4, "HISS": 3.8, "HSE06, relaxed": 4.4}, "range_in_decades": 1.1, "H's_rate_over_D's": 1.5}}}, {"hop": "H moves among the metals", "saddles_on_the_way": 1, "H_moves_Å": [4.17], "film's_change": {"furthest_move": "Zn by 0.76 Å", "move_over_0.5_Å": "1 Zn"}, "saddle": {"its_unstable_mode_moves_most": "H", "hydrogen": [{"nearest_O_Å": 2.379, "its_metals": "Zn at 1.63 Å (3 O), Zn at 1.67 Å (4 O)", "Bader_charge_e": -0.4}], "atoms_within_3.5_Å_of_the_moving_H_xyz": "H 0.00 0.00 0.00; Zn 0.56 -0.90 -1.24; Zn -0.40 1.19 1.10; O -2.30 0.55 0.28; O 2.22 -1.07 -0.11; O 1.48 1.85 0.75; O -1.10 -2.03 -1.21; Zn 2.20 0.34 1.64; Ga -2.47 -1.21 -0.30; O -0.25 2.24 -1.88; Ga 2.05 -2.45 1.15; O 1.67 -1.36 2.63; O -1.06 3.16 0.77; In -2.24 2.45 -0.83; In 1.47 2.93 -1.00; O -0.92 1.46 2.99", "imaginary_wavenumber_cm⁻¹": 148}, "end": {"hydrogen_is": "H on metal", "hydrogen": [{"nearest_O_Å": 2.515, "its_metals": "Zn at 1.68 Å (4 O), Zn at 1.79 Å (3 O)", "Bader_charge_e": -0.43}]}, "end_over_the_start_eV": {"r²SCAN": 1.2, "HSE06": 1.23, "DD-PBE0": 1.23, "HISS": 1.27, "HSE06, relaxed": 1.25}, "barrier_eV": {"r²SCAN": 1.89, "HSE06": 2.05, "DD-PBE0": 2.08, "HISS": 2.19, "HSE06, relaxed": 2.08}, "barrier's_range_across_methods": {"eV": 0.3, "percent_of_their_mean": 14}, "zero-point_change_eV": -0.01, "rates": {"100 °C": {"prefactor_THz": 21.0, "log10_of_the_rate_per_second": {"r²SCAN": -12.2, "HSE06": -14.4, "DD-PBE0": -14.7, "HISS": -16.2, "HSE06, relaxed": -14.8}, "range_in_decades": 4.0, "H's_rate_over_D's": 0.9}, "250 °C": {"prefactor_THz": 26.0, "log10_of_the_rate_per_second": {"r²SCAN": -4.8, "HSE06": -6.4, "DD-PBE0": -6.6, "HISS": -7.6, "HSE06, relaxed": -6.6}, "range_in_decades": 2.9, "H's_rate_over_D's": 1.0}, "400 °C": {"prefactor_THz": 29.0, "log10_of_the_rate_per_second": {"r²SCAN": -0.7, "HSE06": -1.9, "DD-PBE0": -2.1, "HISS": -2.9, "HSE06, relaxed": -2.1}, "range_in_decades": 2.2, "H's_rate_over_D's": 1.1}}}]}], "note_on_the_runs": "A run of rough relaxations has up to four, with the time of all and the steps of the longest.", "run_times": ["rough r²SCAN relaxations of a search, in our DFT code, 9 runs (168 atoms): 347 to 597 s each on 8 vCPUs (AMD EPYC).", "rough r²SCAN bands, with their saddles and descents, in our DFT code, 34 runs (168 atoms): 117 to 1,902 s each on 8 vCPUs (AMD EPYC).", "r²SCAN saddle search and single point, in our DFT code, 3 runs (168 atoms): 237 to 290 s each on 8 vCPUs (AMD EPYC).", "single points in HSE06, DD-PBE0, HISS, with the search for lower states, in our DFT code, 6 runs (168 atoms): 40 to 47 s each on one H200.", "HSE06 saddle search and single point, in our DFT code, 3 runs (168 atoms): 28 to 57 s each on one H200.", "r²SCAN relaxation and single point, in our DFT code, 3 runs (168 atoms): 209 to 287 s each on 8 vCPUs (AMD EPYC).", "HSE06 relaxation and single point, in our DFT code, 3 runs (168 atoms): 23 to 25 s each on one H200.", "the whole cell's rough r²SCAN force constants, by finite differences, in our DFT code, 4 runs (168 atoms): 166 to 403 s each on one H200."]}